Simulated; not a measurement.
{"title": "The binding of Ru–O pairs in CuAl₂", "host": {"structure": "the θ phase", "space_group": "I4/mcm (140)", "sites_in_the_supercell": 96, "its_shortest_side_Å": 12.0}, "method": "Plane-wave PAW DFT in VASP 6.6.1, at 0 K and with no zero-point energy, in one periodic supercell of the ideal crystal. The learned potential PET-MAD proposed starts, and r²SCAN relaxed them. PBEsol and RPBE are single points on those structures, scaled to each one's own volume, and might themselves prefer others. All three share r²SCAN's corrections for a denser k-mesh and for elastic images. Relaxations were at a fixed lattice, at 420 eV on a 2×2×2 shifted mesh. The pairs' began shaken, and any symmetry that they nearly ended with was then made exact. The guests' values are from final single points at 500 eV, on a 4×4×4 shifted mesh, with Gaussian smearing of 0.2 eV extrapolated to none. The denser mesh is 6×6×6 shifted, with r²SCAN's density held, so VASP warns of its stress and forces, which aren't used. The ratios of the host's axes are r²SCAN's in our DFT code, another code. The potential relaxed 33 placings of the pair, and r²SCAN 3 of those: the nearest few, and the potential's lowest. So a lower form, or a bound one further apart, can have been missed. Sites are compared without the correction for images, in the limit where the host is rich in Al, and another composition can favour another site. Alone, Ru was first relaxed without spin, and then given a starting moment in the final point. No lone moment over 0.15 μB lasted, and the pairs ran without spin. A run with spin began with a few cycles of PBEsol+U, which aren't meant to converge, so that its moments started full. No value has a U.", "definitions": "A binding energy is the total energy of the two lone guests' cells, less that of the pair's cell and the perfect one, so it's positive where they attract. It's corrected for each cell's elastic energy with its periodic images, by point dipoles in an anisotropic continuum, from r²SCAN's stresses and stiffness in all three methods. Each guest is on the site that r²SCAN found lowest for it alone, of those listed as tried, and may shift in a pair. Only the lowest place of each sort is given, and another, such as a second kind of void, can lie within 0.03 eV. The host lacks only the atoms that the guests replace. No further vacancy, antisite or third guest takes part, and nothing precipitates, though any of those may lie far lower. Spins are collinear, with no spin–orbit coupling. A relaxation volume is that by which the free crystal would swell, and a moment is that in the atom's own sphere. A guest's neighbours are the host's atoms up to 0.35 Å beyond its nearest. A lone guest's offset of under 0.1 Å from its site may only be left from a shaken start.", "lab_check": "Pairs in compounds haven't been checked against measurements.", "known_errors": "The cell's size is probably the largest error. Going from 108 to 256 atoms moved r²SCAN's binding energy of the closest pair by 0.004 eV (2%) for Al–Al in Cu and 0.005 (10%) for Cu–Cu in Al, but by 0.08 (48%) for Ti–O in Al, whose greatest fell by 0.06 (60%). So one of under about 0.1 eV may be the cell's, even where the methods agree. Relaxing at the coarser settings can leave 0.02 eV, which is 20% of a weak binding of 0.1 eV. In five cases, denser meshes moved r²SCAN's by up to 0.024 eV (at most 14% of a case's largest), and the other two methods', with the shared correction, by up to 0.04 (at most 42%). In two, a higher cutoff with harder datasets moved them by up to 0.008 eV (5%). Those tests moved a lone guest's relaxation volume by up to 1.3 Å³ (20%). A harder search with the same potential, from another seed, found no lower pair in 6 of 6 cases. All these tests were in Al or Cu, but for one of the self-consistent mesh in Mo. Halving the smearing moves a binding energy by 0.005 eV on average (5% of a weak one), and by up to 0.025. No second code has repeated these values.", "host's_volume_per_atom_Å³": {"r²SCAN": 14.35, "PBEsol": 14.46, "RPBE": 15.27}, "lone_guests_in_r²SCAN": {"Ru": {"site": "in place of Cu", "other_sites_tried_eV_above_it": {"in place of Al": 1.33}, "neighbours_Å": "2 Cu at 2.51, 8 Al at 2.53", "off_its_site_Å": 0.0, "Bader_charge": -3.87, "moment_μB": 0.0, "relaxation_volume_Å³": 4.0, "principal_elastic_dipoles_eV": [2.9, 2.9, 2.9]}, "O": {"site": "between the sites", "other_sites_tried_eV_above_it": {"off-centre in a vacancy of Al": 1.06, "between the sites, 2.9 Å from a vacancy of Cu": 0.55}, "neighbours_Å": "4 Al at 1.92", "Bader_charge": -1.82, "relaxation_volume_Å³": 5.4, "principal_elastic_dipoles_eV": [0.9, 5.5, 5.5]}}, "pairs": [{"distance_Å": 3.19, "binding_energy_eV": {"r²SCAN": 0.008, "PBEsol": 0.005, "RPBE": 0.027}, "of_which_the_corrections_eV": {"for_images": 0.015, "to_the_densest_mesh": 0.036}, "r²SCAN": {"shared_neighbours": 2, "change_in_relaxation_volume_Å³": 0.6, "host's_largest_move_Å": 0.26, "Ru": {"neighbours_Å": "2 Cu at 2.51, 4 Al at 2.51, 2 Al at 2.53, 2 Al at 2.58", "off_its_site_Å": 0.09, "Bader_charge": -3.9}, "O": {"neighbours_Å": "2 Al at 1.90, 2 Al at 1.93", "Bader_charge": -1.82}}}, {"distance_Å": 3.82, "binding_energy_eV": {"r²SCAN": 0.124, "PBEsol": 0.122, "RPBE": 0.123}, "of_which_the_corrections_eV": {"for_images": 0.006, "to_the_densest_mesh": 0.03}, "r²SCAN": {"shared_neighbours": 1, "change_in_relaxation_volume_Å³": -0.2, "host's_largest_move_Å": 0.21, "Ru": {"neighbours_Å": "1 Al at 2.49, 1 Cu at 2.50, 1 Cu at 2.51, 1 Al at 2.52, 1 Al at 2.53, 1 Al at 2.54, 4 Al at 2.55", "off_its_site_Å": 0.03, "Bader_charge": -3.9}, "O": {"neighbours_Å": "1 Al at 1.91, 2 Al at 1.92, 1 Al at 1.93", "Bader_charge": -1.82}}}, {"distance_Å": 5.71, "binding_energy_eV": {"r²SCAN": -0.008, "PBEsol": 0.007, "RPBE": 0.015}, "of_which_the_corrections_eV": {"for_images": 0.005, "to_the_densest_mesh": 0.026}, "r²SCAN": {"shared_neighbours": 0, "change_in_relaxation_volume_Å³": 0.3, "host's_largest_move_Å": 0.23, "Ru": {"neighbours_Å": "1 Cu at 2.50, 1 Cu at 2.52, 1 Al at 2.52, 6 Al at 2.53, 1 Al at 2.54", "off_its_site_Å": 0.02, "Bader_charge": -3.91}, "O": {"neighbours_Å": "2 Al at 1.91, 2 Al at 1.92", "Bader_charge": -1.83}}}], "greatest_binding_energy_of_these_eV": {"r²SCAN": 0.124, "PBEsol": 0.122, "RPBE": 0.123}, "the_methods'_agreement": {"the_closest_form": "is within 0.02 eV of no binding in r²SCAN and PBEsol; attracts in RPBE", "each_method's_lowest_form": "attracts in r²SCAN, PBEsol and RPBE", "methods_that_prefer_another_form_than_r²SCAN's_by_over_0.02_eV": "none"}, "pairing_constant": {"about": "The number of pairs over the product of the lone guests' numbers, all three counted per host atom, in a dilute solution at equilibrium. It's summed over the listed forms that bind, each by its number of orientations, and has no vibrational or magnetic entropy, so it's good only to an order of magnitude at best. It's less sure where a lone guest rattles on its site, as F does in Cu, whose 24 orientations could as well count as one. The guests may not move fast enough to reach it.", "log10_at_100_°C": {"r²SCAN": 3.1, "PBEsol": 3.0, "RPBE": 3.1}, "log10_at_400_°C": {"r²SCAN": 2.3, "PBEsol": 2.4, "RPBE": 2.4}}, "atoms_near_r²SCAN's_lowest_pair_Å": "Ru 0.00 0.00 0.00; O 2.96 -0.01 2.41; Al 4.06 -1.10 3.53; Al 1.89 1.08 3.57; Al 1.86 -1.08 1.26; Al 4.05 1.09 1.27; Cu -0.11 -0.01 2.50; Cu -0.03 0.00 -2.51; Al 2.01 0.93 -1.21; Al 0.83 2.09 1.14; Al 0.89 -2.04 -1.23; Al -0.96 2.02 -1.22; Al -2.07 0.94 1.16; Al -0.98 -2.03 1.18; Al -2.05 -0.93 -1.20; Cu 2.96 -3.07 2.38; Cu 2.95 3.06 2.38; Cu 6.03 0.00 2.39; Al 5.09 2.13 3.63; Al 0.85 -2.14 3.68; Al 5.09 -2.14 1.15", "doubts": ["Some of these results are doubtful; see the notes after them."], "notes_on_the_results": {"doubts": ["At 3.19 and 5.71 Å, the correction to the densest mesh is over half the size of r²SCAN's binding energy, and a denser one could change it again. The methods share that correction, so their agreement doesn't test it."]}, "run_times": ["a reference's energy against its size, by r²SCAN in VASP, 3 runs (4 to 6 atoms): 88 to 1,612 s each on 32 vCPUs (AMD EPYC).", "a reference's energy against its size, by PBEsol in VASP (6 atoms): 805 s on 32 vCPUs (AMD EPYC).", "a reference's energy against its size, by RPBE in VASP (6 atoms): 822 s on 32 vCPUs (AMD EPYC).", "a relaxation by r²SCAN at the quick settings, in VASP, 14 runs (96 to 97 atoms): 474 to 8,169 s each on 32 vCPUs (AMD EPYC, Intel Xeon).", "the strained host, for its stiffness, by r²SCAN in VASP, 6 runs (6 atoms): 891 to 1,284 s each on 32 vCPUs (AMD EPYC).", "tests of the perfect cell for a distortion and a moment, by r²SCAN in VASP (96 atoms): 3,405 s on 32 vCPUs (Intel Xeon).", "a single point by r²SCAN at the final settings, and on a denser mesh with its density held, in VASP, 10 runs (96 to 97 atoms): 1,790 to 17,924 s each on 32 vCPUs (AMD EPYC, Intel Xeon).", "a search with the learned potential PET-MAD, 9 runs: 42 to 170 s each on 8 vCPUs (AMD EPYC, Intel Xeon).", "a single point by PBEsol at the final settings, in VASP, 6 runs (96 to 97 atoms): 481 to 2,677 s each on 32 vCPUs (AMD EPYC, Intel Xeon).", "a single point by RPBE at the final settings, in VASP, 6 runs (96 to 97 atoms): 646 to 3,879 s each on 32 vCPUs (AMD EPYC, Intel Xeon)."]}